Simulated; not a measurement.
{"formula": "ZrSnPo", "space_group": "P4/nmm", "property": "plasma frequency and Fermi velocity", "method": {"name": "r²SCAN+rVV10", "program": "The DFT code and BoltzTraP2 26.3.1", "known_error": "In our tests on 28 metals, its plasma frequencies missed the measured ones by 13% in the median and were mostly too high, most of all in the magnets Fe and FeSn, at 1.7 and 2.6 times the measured."}, "notes": ["The remaining notes are on the crystal's structure and ground state.", "Nearly all the compounds of Po from which the hull is built are copies of like elements' compounds, so a missing competing phase is likelier than usual."], "caution": "Some of these results are doubtful; see the notes after them.", "structure": {"origin_choice": 2, "cell": {"a": 4.137, "c": 8.942}, "sites": [["Zr", "2c", 0.25, 0.25, 0.2548], ["Sn", "2a", 0.75, 0.25, 0], ["Po", "2c", 0.25, 0.25, 0.6208]], "relaxed_in": "r²SCAN+rVV10", "starting_structure": "a guess, made by putting other elements into another crystal's structure, with its cell estimated from like compounds, by learned potentials and a fit to DFT's volumes"}, "values": {"plasma_frequency_eV": null, "rms_fermi_velocity_1e5_m_per_s": null, "resistivity_times_mean_free_path_1e-16_ohm_m2": null}, "ground_state": {"method": "r²SCAN+rVV10", "program": "dft", "energy_above_hull_meV_per_atom": 0, "magnetic_order": "none"}, "notes_on_the_results": {"notes": ["The sums over the Fermi surface are at 300 K, without spin–orbit coupling. The plasma frequency is Drude's, unscreened. All electrons are taken to have one mean free path λ, which isn't calculated. Correlations that make electrons heavier are left out. The figures below failed a check, so they are only a guide, and aren't given as values.", "The plasma frequency is 2.55 eV in the ab plane and 0.84 along c, with a root mean square of 2.14. The root-mean-square velocity is 4.83 × 10⁵ m/s. On their own k-mesh, these sums have 0.19 states per eV and atom at the Fermi level.", "The resistivity times λ is 41.2 × 10⁻¹⁶ Ω m² in the ab plane and 266 along c, with a harmonic mean of 57.3.", "These figures aren't quite converged: between the two densest k-meshes that were used, the lowest, the middle and the highest plasma frequency differ by 0.02, 0.15 and 0.15 eV, and their root mean square by 6%.", "These figures fail our check of the slopes at some points, where the interpolated ones are about 7% too shallow."]}, "run_times": {"this_property": ["r²SCAN+rVV10 single point with band energies, 2 runs (6 atoms, 294 k-points): 19 s (bands at 60 k-points) and 49 s (bands at 135 k-points) on 4 vCPUs (Intel Xeon).", "r²SCAN+rVV10 single point with band energies, 18 runs (6 atoms, 294 k-points): from 7 s (bands at 320 k-points) to 2.3 min (bands at 2,640 k-points) on 16 vCPUs, summing to 15 min.", "BoltzTraP2, band interpolation and Boltzmann transport, 5 runs (6 atoms): from 3 s (3 bands, 60 irreducible k-points) to 30 s (4 bands, 2,176 irreducible k-points) on 4 vCPUs (Intel Xeon), summing to 49 s.", "BoltzTraP2, band interpolation and Boltzmann transport, 2 runs (6 atoms, 4 bands): 2.7 min (5,796 irreducible k-points) and 21 min (15,840 irreducible k-points) on 32 vCPUs (AMD EPYC).", "Together these used 17 vCPU-hours."]}}